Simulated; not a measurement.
{"material": "I-42m Cu₂CdGeTe₄(110) on R-3m KBiS₂(10-14)", "family": "junctions of semiconductors and insulators", "design": {"substrate": "KBiS2", "film": "Cu2CdGeTe4", "fit": 1}, "method": "One abrupt interface between two stoichiometric slabs in vacuum, at 0 K, with the film strained to the substrate. Indices are on the axes of each space group's standard setting. Each crystal was relaxed beforehand in r²SCAN+rVV10 in VASP. The learned potential PET-MAD ranked its faces and endings, and with D3 chose the arrangement, and but for magnetic metals and some other magnets set the film's thinning and inner displacements and each slab's far face, which DFT holds as they are. r²SCAN+rVV10 in our DFT code (PAW, 480 eV, dipole correction) relaxed up to 6 Å on each side of the interface, and the same atoms of each slab alone, for up to three pairs of endings. The values are those of the pair with the highest work of separation less the cost of its two cuts, which is the potential's less what the bare slabs gain in DFT. Band edges are those of the unstrained bulk crystals in HSE06, plus any spin–orbit shift, lined up by the atoms' potentials in each slab's middle, and followed to the interface along any field there. The spin–orbit shifts of KBiS₂ and Cu₂CdGeTe₄ are HSE06's own, on that build. They're how far the whole zone's edges move, against the mean potential, when the coupling is turned on.", "check_against_measurements": {"summary": "The valence offsets were compared with published measurements on 103 pairs, whatever face was measured, and the conduction offsets on 40, many of them derived from measured gaps. They were 0.91 and 0.93 eV off (root mean square). Half of the valence offsets were within 0.38 eV, but 19 missed by over 1 eV, and the worst by 3.9 eV. Sorted afterwards, those with a face that is said to be made neutral by a partly filled plane, or with a warning of a field, did no better than predicting no change, and those with a gap of over 6 eV were about 1.2 eV off. The work and the dipole are unchecked. About a fifth of the library was added after this comparison: most of its magnets, ordered alloys and semimetals, every crystal of over 24 atoms, and those with Pr, Nd or a noble gas.", "properties": {"valence offset": {"bar": "missed, with a mean error in a change of 0.92 eV, against a bar of 0.35 and 1.76 for predicting no change", "least_change_taken_as_resolved": "0.95 eV"}, "conduction offset": {"bar": "missed, with a mean error in a change of 0.70 eV, against a bar of 0.35 and 1.42 for predicting no change", "least_change_taken_as_resolved": "0.95 eV"}}}, "known_limit": "Our DFT code often warns that a k-mesh, which is shifted off Γ, lacks the crystal's symmetry. For 107 bulk crystals with that warning, the HSE06 gaps were within 0.1 eV of VASP's. Its effect on the slabs is untested.", "warnings": ["Nothing tests how far the two crystals would react in time, or whether this interface could be grown. Other faces, endings or oxygen contents can give very different values."], "caution": "Some of these results are doubtful; see the notes after them.", "substrate": {"formula": "KBiS2", "space_group": "R-3m", "lattice_lengths_A": [4.108, 4.108, 22.064], "face": "(10-14)", "cells_in_the_ending": 1, "outer_planes_before_relaxing": "KBiS₂, KBiS₂ at 3.1 Å", "on_the_relaxed_bare_face": "each element's outermost atom lies at a depth of 0.0 Å for K, 0.1 Å for S and 0.3 Å for Bi", "hse06_gap_eV": 1.55, "r2scan_rvv10_gap_without_spin_orbit_coupling_eV": 1.78, "spin_orbit_coupling_included": true, "bare_ionisation_energy_eV": 5.11, "bare_electron_affinity_eV": 3.56}, "film": {"formula": "Cu2CdGeTe4", "space_group": "I-42m", "lattice_lengths_A": [6.153, 6.153, 11.938], "face": "(110)", "cells_in_the_ending": 1, "outer_planes_before_relaxing": "CuTe, CdGeTe₂ at 2.2 Å (the cut goes through a plane of Cu₂Te₂, and leaves it partly filled, with CuTe)", "on_the_relaxed_bare_face": "each element's outermost atom lies at a depth of 0.0 Å for Te, 0.8 Å for Cu, 2.2 Å for Ge and 2.8 Å for Cd", "note": "The lattice lengths are the unstrained crystal's, and the bare levels the strained film's.", "hse06_gap_eV": 0.45, "r2scan_rvv10_gap_without_spin_orbit_coupling_eV": 0.16, "spin_orbit_coupling_included": true, "bare_ionisation_energy_eV": 5.14, "bare_electron_affinity_eV": 4.69}, "fit": "2 cells of Cu₂CdGeTe₄(110) on 3 of KBiS₂(10-14), with [1-10] along [20-2-1], in 107.9 Å² and 180 atoms; the film is strained by +3.2% and +0.6% in the plane and −1.8% along its normal", "values": {"valence_offset_eV": 1.28, "conduction_offset_eV": 0.18, "work_of_separation_J_per_m2": 0.4, "shortest_distance_across_A": 2.2, "interface_dipole_eV": 1.3, "alignment": "staggered (type II), with the lower conduction edge in KBiS₂ and the higher valence edge in Cu₂CdGeTe₄"}, "standard_errors": {}, "definitions": {"valence_offset_eV": "The film's valence edge less the substrate's.", "conduction_offset_eV": "The film's conduction edge less the substrate's.", "work_of_separation_J_per_m2": "The energy to part the interface into two relaxed slabs, with the film still strained.", "shortest_distance_across_A": "The shortest distance between an atom of the substrate and one of the film.", "interface_dipole_eV": "How far joining raises the film's levels against the substrate's, from where a common vacuum level puts them."}, "search": ["the learned potential PET-MAD, with D3's dispersion, relaxed 32 placings, and has a work of separation of 0.41 J/m² for this one", "KBiS₂ ends, before relaxing and in one cell of its face, in KBiS₂, KBiS₂ at 3.1 Å", "Cu₂CdGeTe₄ ends, before relaxing and in one cell of its face, in CuTe, CdGeTe₂ at 2.2 Å (the cut goes through a plane of Cu₂Te₂, and leaves it partly filled, with CuTe)"], "other_endings": [], "bonding": "shortest distance across 2.20 Å (Cu–S, the film's atom first); contacts within 1.17 times their covalent radii and 0.7 Å of both atoms' shortest: Cu–S 1.9 per nm² at 2.20–2.24 Å, Te–Bi 0.9 per nm² at 3.06 Å, Te–K 1.9 per nm² at 3.33–3.65 Å", "structure": {"cell_A": [[0.0, 8.752, 0.0], [-12.324, 0.0, 0.0], [0.0, 0.0, 60.48]], "symbols": "S K Bi S S K Bi S S K Bi S S K Bi S S K Bi S S K Bi S S K Bi S S K Bi S S K Bi S S K Bi S S K Bi S S K Bi S S K Bi S S K Bi S S K Bi S S K Bi S S K Bi S S K Bi S S K Bi S S K Bi S S K Bi S Cu Te Cd Ge Te Te Te Cu Cu Te Cd Ge Te Te Te Cu Cu Te Cd Ge Te Te Te Cu Cu Te Cd Ge Te Te Te Cu Cu Te Cd Ge Te Te Te Cu Cu Te Cd Ge Te Te Te Cu Cu Te Cd Ge Te Te Te Cu Cu Te Cd Ge Te Te Te Cu Cu Te Cd Ge Te Te Te Cu Cu Te Cd Ge Te Te Te Cu Cu Te Cd Ge Te Te Te Cu Cu Te Cd Ge Te Te Te Cu", "substrate_atoms": 84, "positions_from_the_learned_potential_A": [[-6.16, 8.37, 7.28], [-4.1, 5.93, 7.18], [-4.11, 1.42, 7.47], [-6.16, 3.55, 7.53], [-4.11, 1.49, 10.08], [-6.16, 7.83, 10.33], [-6.16, 3.57, 10.2], [-4.11, 5.46, 10.42], [-6.16, 3.45, 13.18], [-4.11, 1.04, 13.32], [-4.11, 5.41, 13.32], [-6.16, 7.38, 13.47], [-4.11, 5.38, 16.17], [-6.16, 2.97, 16.31], [-6.16, 7.34, 16.31], [-4.11, 0.56, 16.46], [-6.16, 7.31, 19.16], [-4.11, 4.9, 19.3], [-4.11, 0.52, 19.3], [-6.16, 2.49, 19.45], [-4.08, 0.49, 22.16], [-6.2, 6.84, 22.36], [-6.22, 2.44, 22.41], [-4.12, 4.46, 22.61], [-6.19, 2.48, 25.1], [-8.18, 0.13, 25.79], [-8.4, 4.46, 25.14], [-6.15, 6.4, 25.46], [-2.05, 8.37, 7.28], [-12.32, 5.93, 7.18], [-0.0, 1.42, 7.47], [-2.05, 3.55, 7.53], [-12.32, 1.49, 10.08], [-2.05, 7.83, 10.33], [-2.05, 3.57, 10.2], [-12.32, 5.46, 10.42], [-2.05, 3.45, 13.18], [-0.0, 1.04, 13.32], [-0.0, 5.41, 13.32], [-2.05, 7.38, 13.47], [-0.0, 5.38, 16.17], [-2.05, 2.97, 16.31], [-2.05, 7.34, 16.31], [-0.0, 0.56, 16.46], [-2.05, 7.31, 19.16], [-0.0, 4.9, 19.3], [-0.0, 0.52, 19.3], [-2.05, 2.49, 19.45], [-0.04, 0.48, 22.18], [-2.05, 6.83, 22.23], [-2.03, 2.34, 22.32], [-12.32, 4.43, 22.53], [-2.0, 2.48, 25.29], [-4.17, 0.12, 25.31], [-4.09, 4.51, 25.22], [-2.02, 6.33, 25.22], [-10.27, 8.37, 7.28], [-8.21, 5.93, 7.18], [-8.22, 1.42, 7.47], [-10.27, 3.55, 7.53], [-8.21, 1.49, 10.08], [-10.27, 7.83, 10.33], [-10.27, 3.57, 10.2], [-8.21, 5.46, 10.42], [-10.27, 3.45, 13.18], [-8.22, 1.04, 13.32], [-8.22, 5.41, 13.32], [-10.27, 7.38, 13.47], [-8.22, 5.38, 16.17], [-10.27, 2.97, 16.31], [-10.27, 7.34, 16.31], [-8.22, 0.56, 16.46], [-10.27, 7.31, 19.16], [-8.22, 4.9, 19.3], [-8.22, 0.52, 19.3], [-10.27, 2.49, 19.45], [-8.21, 0.48, 22.21], [-10.25, 6.86, 22.28], [-10.23, 2.42, 22.36], [-8.23, 4.39, 22.31], [-10.23, 2.42, 25.05], [-12.26, 8.75, 25.41], [-0.02, 4.62, 25.18], [-10.28, 6.41, 25.3], [-7.42, 1.39, 52.44], [-2.84, 4.17, 53.3], [-10.78, 4.18, 50.53], [-4.15, 4.47, 51.15], [-11.95, 6.71, 50.91], [-12.17, 1.96, 51.33], [-2.53, 4.37, 49.05], [-7.15, 6.63, 49.04], [-7.37, 2.18, 48.86], [-8.62, 4.43, 48.79], [-4.2, 4.42, 46.78], [-10.35, 4.42, 46.78], [-12.01, 2.36, 46.78], [-12.01, 6.49, 46.78], [-8.66, 4.41, 44.76], [-7.28, 2.23, 44.64], [-7.28, 6.6, 44.64], [-2.49, 4.41, 44.53], [-10.36, 4.42, 42.5], [-4.19, 4.42, 42.51], [-12.01, 6.73, 42.51], [-12.01, 2.11, 42.5], [-2.49, 4.41, 40.48], [-7.28, 6.6, 40.37], [-7.28, 2.22, 40.37], [-8.65, 4.41, 40.25], [-4.2, 4.42, 38.23], [-10.35, 4.42, 38.23], [-12.01, 2.36, 38.23], [-12.01, 6.49, 38.23], [-8.66, 4.41, 36.21], [-7.28, 2.23, 36.09], [-7.28, 6.6, 36.09], [-2.49, 4.41, 35.98], [-10.36, 4.42, 33.96], [-4.19, 4.42, 33.96], [-12.01, 6.73, 33.96], [-12.01, 2.11, 33.95], [-2.43, 4.42, 31.94], [-7.38, 6.57, 31.85], [-7.16, 2.23, 31.71], [-8.69, 4.36, 31.76], [-11.01, 0.05, 30.25], [-10.36, 4.49, 29.69], [-12.18, 2.45, 29.38], [-12.17, 6.44, 29.33], [-8.29, 3.96, 28.13], [-1.56, 1.9, 27.43], [-1.26, 5.77, 52.44], [-9.0, 8.54, 53.3], [-4.62, 8.56, 50.53], [-10.32, 0.09, 51.15], [-5.79, 2.33, 50.91], [-6.01, 6.33, 51.33], [-8.69, 8.74, 49.05], [-0.99, 2.26, 49.04], [-1.2, 6.56, 48.86], [-2.46, 0.05, 48.79], [-10.36, 0.05, 46.78], [-4.19, 0.05, 46.78], [-5.85, 6.73, 46.78], [-5.85, 2.11, 46.78], [-2.49, 0.04, 44.76], [-1.12, 6.6, 44.64], [-1.12, 2.22, 44.64], [-8.65, 0.04, 44.53], [-4.2, 0.05, 42.5], [-10.35, 0.05, 42.51], [-5.85, 2.36, 42.51], [-5.85, 6.49, 42.5], [-8.66, 0.04, 40.48], [-1.12, 2.23, 40.37], [-1.12, 6.6, 40.37], [-2.49, 0.04, 40.25], [-10.36, 0.05, 38.23], [-4.19, 0.05, 38.23], [-5.85, 6.73, 38.23], [-5.85, 2.11, 38.23], [-2.49, 0.04, 36.21], [-1.12, 6.6, 36.09], [-1.12, 2.22, 36.09], [-8.65, 0.04, 35.98], [-4.2, 0.05, 33.96], [-10.35, 0.05, 33.96], [-5.85, 2.36, 33.96], [-5.85, 6.49, 33.95], [-8.71, 0.06, 31.88], [-1.02, 2.21, 31.71], [-0.94, 6.62, 31.68], [-2.39, 0.03, 31.88], [-4.62, 4.29, 30.23], [-4.09, 0.04, 29.91], [-5.86, 6.76, 29.76], [-5.87, 1.94, 29.47], [-2.4, 8.35, 28.05], [-6.72, 5.91, 27.53]], "relaxed_positions_A": [[-6.16, 8.37, 7.28], [-4.1, 5.93, 7.18], [-4.11, 1.42, 7.47], [-6.16, 3.55, 7.53], [-4.11, 1.49, 10.08], [-6.16, 7.83, 10.33], [-6.16, 3.57, 10.2], [-4.11, 5.46, 10.42], [-6.16, 3.45, 13.18], [-4.11, 1.04, 13.32], [-4.11, 5.41, 13.32], [-6.16, 7.38, 13.47], [-4.11, 5.38, 16.17], [-6.16, 2.97, 16.31], [-6.16, 7.34, 16.31], [-4.11, 0.56, 16.46], [-6.16, 7.31, 19.16], [-4.11, 4.9, 19.3], [-4.11, 0.52, 19.3], [-6.16, 2.49, 19.45], [-4.08, 0.49, 22.16], [-6.2, 6.85, 22.35], [-6.22, 2.43, 22.4], [-4.13, 4.46, 22.56], [-6.19, 2.48, 25.08], [-8.2, 0.13, 25.75], [-8.39, 4.46, 25.13], [-6.16, 6.4, 25.45], [-2.05, 8.37, 7.28], [-12.32, 5.93, 7.18], [-0.0, 1.42, 7.47], [-2.05, 3.55, 7.53], [-12.32, 1.49, 10.08], [-2.05, 7.83, 10.33], [-2.05, 3.57, 10.2], [-12.32, 5.46, 10.42], [-2.05, 3.45, 13.18], [0.0, 1.04, 13.32], [0.0, 5.41, 13.32], [-2.05, 7.38, 13.47], [0.0, 5.38, 16.17], [-2.05, 2.97, 16.31], [-2.05, 7.34, 16.31], [0.0, 0.56, 16.46], [-2.05, 7.31, 19.16], [0.0, 4.9, 19.3], [0.0, 0.52, 19.3], [-2.05, 2.49, 19.45], [-0.05, 0.48, 22.17], [-2.06, 6.82, 22.23], [-2.03, 2.34, 22.27], [-12.31, 4.43, 22.51], [-2.01, 2.48, 25.31], [-4.17, 0.11, 25.31], [-4.1, 4.5, 25.17], [-2.03, 6.32, 25.21], [-10.27, 8.37, 7.28], [-8.21, 5.93, 7.18], [-8.22, 1.42, 7.47], [-10.27, 3.55, 7.53], [-8.21, 1.49, 10.08], [-10.27, 7.83, 10.33], [-10.27, 3.57, 10.2], [-8.21, 5.46, 10.42], [-10.27, 3.45, 13.18], [-8.22, 1.04, 13.32], [-8.22, 5.41, 13.32], [-10.27, 7.38, 13.47], [-8.22, 5.38, 16.17], [-10.27, 2.97, 16.31], [-10.27, 7.34, 16.31], [-8.22, 0.56, 16.46], [-10.27, 7.31, 19.16], [-8.22, 4.9, 19.3], [-8.22, 0.52, 19.3], [-10.27, 2.49, 19.45], [-8.21, 0.48, 22.21], [-10.26, 6.86, 22.27], [-10.23, 2.42, 22.35], [-8.24, 4.39, 22.32], [-10.25, 2.42, 25.04], [-12.27, 8.75, 25.39], [-0.03, 4.59, 25.16], [-10.29, 6.4, 25.29], [-7.43, 1.39, 52.46], [-2.85, 4.16, 53.32], [-10.8, 4.18, 50.55], [-4.16, 4.47, 51.17], [-11.96, 6.71, 50.93], [-12.19, 1.95, 51.35], [-2.54, 4.37, 49.07], [-7.16, 6.63, 49.06], [-7.38, 2.18, 48.88], [-8.63, 4.42, 48.81], [-4.21, 4.42, 46.8], [-10.36, 4.42, 46.8], [-12.03, 2.36, 46.8], [-12.02, 6.48, 46.8], [-8.67, 4.41, 44.78], [-7.29, 2.23, 44.66], [-7.29, 6.6, 44.66], [-2.5, 4.41, 44.55], [-10.37, 4.42, 42.52], [-4.2, 4.42, 42.53], [-12.03, 6.73, 42.52], [-12.02, 2.11, 42.52], [-2.5, 4.41, 40.5], [-7.29, 6.6, 40.39], [-7.29, 2.22, 40.39], [-8.66, 4.41, 40.27], [-4.21, 4.42, 38.25], [-10.36, 4.42, 38.25], [-12.03, 2.36, 38.25], [-12.02, 6.48, 38.25], [-8.67, 4.41, 36.23], [-7.29, 2.23, 36.11], [-7.29, 6.6, 36.11], [-2.5, 4.41, 36.0], [-10.37, 4.42, 33.97], [-4.2, 4.42, 33.98], [-12.03, 6.73, 33.98], [-12.02, 2.11, 33.97], [-2.43, 4.42, 31.95], [-7.36, 6.58, 31.85], [-7.19, 2.22, 31.75], [-8.67, 4.36, 31.81], [-10.99, 0.05, 30.21], [-10.32, 4.47, 29.72], [-12.18, 2.46, 29.38], [-12.14, 6.42, 29.37], [-8.28, 3.96, 28.14], [-1.55, 1.91, 27.43], [-1.27, 5.76, 52.46], [-9.01, 8.54, 53.32], [-4.63, 8.56, 50.55], [-10.33, 0.09, 51.17], [-5.8, 2.33, 50.93], [-6.02, 6.33, 51.35], [-8.7, 8.74, 49.07], [-1.0, 2.26, 49.06], [-1.21, 6.56, 48.88], [-2.47, 0.05, 48.81], [-10.37, 0.04, 46.8], [-4.2, 0.04, 46.8], [-5.86, 6.73, 46.8], [-5.86, 2.11, 46.8], [-2.5, 0.03, 44.78], [-1.13, 6.6, 44.66], [-1.13, 2.22, 44.66], [-8.66, 0.03, 44.55], [-4.21, 0.04, 42.52], [-10.36, 0.04, 42.53], [-5.86, 2.36, 42.52], [-5.86, 6.48, 42.52], [-8.67, 0.03, 40.5], [-1.13, 2.23, 40.39], [-1.13, 6.6, 40.39], [-2.5, 0.03, 40.27], [-10.37, 0.04, 38.25], [-4.2, 0.04, 38.25], [-5.86, 6.73, 38.25], [-5.86, 2.11, 38.25], [-2.5, 0.03, 36.23], [-1.13, 6.6, 36.11], [-1.13, 2.22, 36.11], [-8.66, 0.03, 36.0], [-4.21, 0.04, 33.97], [-10.36, 0.04, 33.98], [-5.86, 2.36, 33.98], [-5.86, 6.48, 33.97], [-8.72, 0.05, 31.89], [-1.02, 2.21, 31.72], [-0.96, 6.61, 31.7], [-2.38, 0.02, 31.92], [-4.62, 4.3, 30.22], [-4.07, 0.03, 29.94], [-5.86, 6.76, 29.75], [-5.87, 1.93, 29.53], [-2.38, 8.37, 28.08], [-6.71, 5.9, 27.52]], "largest_force_eV_per_A": 0.054}, "notes_on_the_results": {"warnings": ["Cu₂CdGeTe₄'s bare levels, and so the dipole, are those of its partly filled plane, and may be far from a real surface's. So may the line-up, where the crystals hardly bond.", "The comparison with measurements had no search of the whole zone, and took every spin–orbit shift from r²SCAN, so it doesn't test how the edges of KBiS₂ and Cu₂CdGeTe₄ are found here."]}, "run_times": ["structure search with the learned potential PET-MAD and D3 (180 atoms): 195 s on 16 vCPUs (AMD EPYC).", "r²SCAN+rVV10 potentials and edges of a bulk crystal in our DFT code, 2 runs (4 to 8 atoms): 5 to 7 s each on 16 vCPUs (AMD EPYC).", "HSE06 band edges of a bulk crystal in our DFT code, 2 runs (4 to 8 atoms): 7 to 37 s each on 16 vCPUs (AMD EPYC).", "r²SCAN+rVV10 relaxation of a slab in our DFT code, 3 runs (84 to 180 atoms): 44 to 733 s each on 16 vCPUs (AMD EPYC, Intel Xeon).", "r²SCAN+rVV10 single point of a slab in our DFT code, 3 runs (84 to 180 atoms): 40 to 712 s each on 16 vCPUs (AMD EPYC, Intel Xeon).", "HSE06 band edges of KBiS₂, at listed points and over the zone, in our DFT code (4 atoms): 15 s on 16 vCPUs (AMD EPYC).", "HSE06 band edges of KBiS₂ over the zone, without and with spin–orbit coupling, each started from r²SCAN, in our DFT code (4 atoms): 42 s on 16 vCPUs (Intel Xeon).", "HSE06 band edges of Cu₂CdGeTe₄, at listed points and over the zone, in our DFT code (8 atoms): 32 s on 16 vCPUs (AMD EPYC).", "HSE06 band edges of Cu₂CdGeTe₄ over the zone, without and with spin–orbit coupling, each started from r²SCAN, in our DFT code (8 atoms): 765 s on 16 vCPUs (Intel Xeon)."]}